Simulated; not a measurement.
{"series": "Ordered monolayers: R–PO(OH)₂ → RPO₃H* + H*; bare RuO₂(110); 3.40 molecules per nm²", "what_changes": "the tail", "about": "These values are gathered from the members' own records, and the series may have further members that aren't given here. A pair of members is compared in the methods that have both. The methods disagree on it if two put it in opposite orders, each by more than any stated margin, and it's otherwise too close to tell if one is within that margin. Signs are counted likewise. A percentage is null where the mean size is within the margin. Agreement between methods doesn't show that they're right.", "quantities": [{"quantity": "the energy of the equation, per molecule, in eV", "methods_and_checks": ["Plane-wave PAW DFT in VASP 6.6.1, at 0 K with no vibrations. rev-vdW-DF2 relaxed the structures, and r²SCAN+rVV10, optB88-vdW and BEEF-vdW are single points on those. These calculations missed our marks against measured monolayers, as their changes of work function are off by 69 to 87%, mostly too negative, and their energies are unchecked. A second, harder search of 55 random layers found a packing over 0.1 eV lower for 3 of them, by up to 0.3 eV (16%). It moved their changes of work function, which depend strongly on the packing, by about 0.14 eV (12%) on average, and by up to 1.6 eV."], "members": [{"member": "R = butyl", "note": "A proton has passed between the cell's heads, which hold 0 and 2 acidic H, so the equation gives only their average form. A run with spin in rev-vdW-DF2, on the relaxations' k-points, kept 1.2 μB a cell, which the values leave out.", "rev-vdW-DF2": -3.29, "r²SCAN+rVV10": -3.57, "optB88-vdW": -3.56, "BEEF-vdW": -2.6}, {"member": "R = phenyl", "note": "A run with spin in rev-vdW-DF2, on the relaxations' k-points, kept 2.0 μB a cell, which the values leave out.", "rev-vdW-DF2": -3.31, "r²SCAN+rVV10": -3.59, "optB88-vdW": -3.59, "BEEF-vdW": -2.66}, {"member": "R = octyl", "note": "A run with spin in rev-vdW-DF2, on the relaxations' k-points, kept 1.0 μB a cell, which the values leave out.", "rev-vdW-DF2": -3.6, "r²SCAN+rVV10": -3.88, "optB88-vdW": -4.0, "BEEF-vdW": -2.85}, {"member": "R = 1H,1H,2H,2H-perfluorodecyl", "note": "A run with spin in rev-vdW-DF2, on the relaxations' k-points, kept 1.9 μB a cell, which the values leave out.", "rev-vdW-DF2": -3.53, "r²SCAN+rVV10": -3.89, "optB88-vdW": -4.07, "BEEF-vdW": -3.13}, {"member": "R = dodecyl", "note": "A proton has passed between the cell's heads, which hold 0 and 2 acidic H, so the equation gives only their average form. A run with spin in rev-vdW-DF2, on the relaxations' k-points, kept 1.3 μB a cell, which the values leave out.", "rev-vdW-DF2": -3.92, "r²SCAN+rVV10": -4.19, "optB88-vdW": -4.45, "BEEF-vdW": -3.1}, {"member": "R = octadecyl", "note": "A proton has passed between the cell's heads, which hold 0 and 2 acidic H, so the equation gives only their average form. A run with spin in rev-vdW-DF2, on the relaxations' k-points, kept 1.3 μB a cell, which the values leave out.", "rev-vdW-DF2": -4.43, "r²SCAN+rVV10": -4.72, "optB88-vdW": -5.19, "BEEF-vdW": -3.5}], "agreement": {"margin": 0.1, "all methods": {"on_each_member's_sign": {"agree": 6, "disagree": 0}, "on_each_pair's_order": {"agree": 12, "disagree": 0, "too_close_to_tell": 3}}, "r²SCAN+rVV10 against rev-vdW-DF2": {"on_each_member's_sign": {"agree": 6, "disagree": 0}, "on_each_pair's_order": {"agree": 13, "disagree": 0, "too_close_to_tell": 2}, "mean_difference": -0.293, "mean_absolute_difference_as_percent_of_the_mean_size": 8.0, "mean_absolute_difference_in_changes_between_members_as_percent_of_their_mean_size": 6.3}, "optB88-vdW against rev-vdW-DF2": {"on_each_member's_sign": {"agree": 6, "disagree": 0}, "on_each_pair's_order": {"agree": 13, "disagree": 0, "too_close_to_tell": 2}, "mean_difference": -0.463, "mean_absolute_difference_as_percent_of_the_mean_size": 12.6, "mean_absolute_difference_in_changes_between_members_as_percent_of_their_mean_size": 44.2}, "BEEF-vdW against rev-vdW-DF2": {"on_each_member's_sign": {"agree": 6, "disagree": 0}, "on_each_pair's_order": {"agree": 12, "disagree": 0, "too_close_to_tell": 3}, "mean_difference": 0.707, "mean_absolute_difference_as_percent_of_the_mean_size": 19.2, "mean_absolute_difference_in_changes_between_members_as_percent_of_their_mean_size": 42.4}}}, {"quantity": "the change of work function, in eV", "methods_and_checks": ["Plane-wave PAW DFT in VASP 6.6.1, at 0 K with no vibrations. rev-vdW-DF2 relaxed the structures, and r²SCAN+rVV10, optB88-vdW and BEEF-vdW are single points on those. These calculations missed our marks against measured monolayers, as their changes of work function are off by 69 to 87%, mostly too negative, and their energies are unchecked. A second, harder search of 55 random layers found a packing over 0.1 eV lower for 3 of them, by up to 0.3 eV (16%). It moved their changes of work function, which depend strongly on the packing, by about 0.14 eV (12%) on average, and by up to 1.6 eV."], "members": [{"member": "R = butyl", "note": "A proton has passed between the cell's heads, which hold 0 and 2 acidic H, so the equation gives only their average form. A run with spin in rev-vdW-DF2, on the relaxations' k-points, kept 1.2 μB a cell, which the values leave out.", "rev-vdW-DF2": -0.63, "r²SCAN+rVV10": -0.48, "optB88-vdW": -0.61, "BEEF-vdW": -0.52}, {"member": "R = phenyl", "note": "A run with spin in rev-vdW-DF2, on the relaxations' k-points, kept 2.0 μB a cell, which the values leave out.", "rev-vdW-DF2": -0.74, "r²SCAN+rVV10": -0.61, "optB88-vdW": -0.73, "BEEF-vdW": -0.63}, {"member": "R = octyl", "note": "A run with spin in rev-vdW-DF2, on the relaxations' k-points, kept 1.0 μB a cell, which the values leave out.", "rev-vdW-DF2": -0.35, "r²SCAN+rVV10": -0.2, "optB88-vdW": -0.32, "BEEF-vdW": -0.23}, {"member": "R = 1H,1H,2H,2H-perfluorodecyl", "note": "A run with spin in rev-vdW-DF2, on the relaxations' k-points, kept 1.9 μB a cell, which the values leave out.", "rev-vdW-DF2": 1.05, "r²SCAN+rVV10": 1.19, "optB88-vdW": 1.08, "BEEF-vdW": 1.19}, {"member": "R = dodecyl", "note": "A proton has passed between the cell's heads, which hold 0 and 2 acidic H, so the equation gives only their average form. A run with spin in rev-vdW-DF2, on the relaxations' k-points, kept 1.3 μB a cell, which the values leave out.", "rev-vdW-DF2": -0.44, "r²SCAN+rVV10": -0.29, "optB88-vdW": -0.42, "BEEF-vdW": -0.33}, {"member": "R = octadecyl", "note": "A proton has passed between the cell's heads, which hold 0 and 2 acidic H, so the equation gives only their average form. A run with spin in rev-vdW-DF2, on the relaxations' k-points, kept 1.3 μB a cell, which the values leave out.", "rev-vdW-DF2": -0.55, "r²SCAN+rVV10": -0.41, "optB88-vdW": -0.53, "BEEF-vdW": -0.44}], "agreement": {"margin": 0.3, "all methods": {"on_each_member's_sign": {"agree": 4, "disagree": 0, "too_close_to_tell": 2}, "on_each_pair's_order": {"agree": 6, "disagree": 0, "too_close_to_tell": 9}}, "r²SCAN+rVV10 against rev-vdW-DF2": {"on_each_member's_sign": {"agree": 4, "disagree": 0, "too_close_to_tell": 2}, "on_each_pair's_order": {"agree": 6, "disagree": 0, "too_close_to_tell": 9}, "mean_difference": 0.143, "mean_absolute_difference_as_percent_of_the_mean_size": 22.9, "mean_absolute_difference_in_changes_between_members_as_percent_of_their_mean_size": 1.4}, "optB88-vdW against rev-vdW-DF2": {"on_each_member's_sign": {"agree": 6, "disagree": 0}, "on_each_pair's_order": {"agree": 6, "disagree": 0, "too_close_to_tell": 9}, "mean_difference": 0.0217, "mean_absolute_difference_as_percent_of_the_mean_size": 3.5, "mean_absolute_difference_in_changes_between_members_as_percent_of_their_mean_size": 1.3}, "BEEF-vdW against rev-vdW-DF2": {"on_each_member's_sign": {"agree": 5, "disagree": 0, "too_close_to_tell": 1}, "on_each_pair's_order": {"agree": 6, "disagree": 0, "too_close_to_tell": 9}, "mean_difference": 0.117, "mean_absolute_difference_as_percent_of_the_mean_size": 18.6, "mean_absolute_difference_in_changes_between_members_as_percent_of_their_mean_size": 1.8}}}]}